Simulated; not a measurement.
{"formula": "InCr5S8", "space_group": "C2/m", "property": "effective masses", "method": {"name": "r²SCAN without spin–orbit coupling or phonons, as the bare bands' conductivity masses, averaged over each edge's carriers at 300 K", "program": "The DFT code and BoltzTraP2 26.3.1", "known_error": "We have no test on magnets, whose masses depend strongly on the functional."}, "notes": ["A carrier's mass is the harmonic mean over directions.", "The distance to the next band is the least at one k-point, among the states within 0.1 eV of the edge.", "Spin–orbit coupling on its heavy atoms can change the masses markedly.", "The moments are held in their order, which a real crystal may have lost at 300 K. Another order, even of nearly the same energy, can halve or double a heavy mass.", "The remaining notes are on the crystal's structure and ground state.", "r²SCAN can choose the wrong magnetic order, or give one to a crystal that really has none."], "caution": "Some of these results are doubtful; see the notes after them.", "values": {"electron_mass_mₑ": 1.8, "electron_masses_by_direction_mₑ": {"along b": 0.82, "at 12° from [101]": 3.0, "at 26° from c": 16}, "electron_density_of_states_mass_mₑ": 3.6, "effective_density_of_conduction_states_at_300_K_per_cm3": 1.7e+20, "distance_to_the_next_conduction_band_of_its_spin_eV": 0.0, "hole_mass_mₑ": 2.0, "hole_masses_by_direction_mₑ": {"at 14° from [10−1]": 0.94, "along b": 2.6, "at 25° from [101]": 28}, "hole_density_of_states_mass_mₑ": 2.7, "effective_density_of_valence_states_at_300_K_per_cm3": 1.1e+20, "distance_to_the_next_valence_band_of_its_spin_eV": 0.19}, "structure": {"cell": {"a": 17.769, "b": 3.471, "c": 8.653, "beta": 104.81}, "sites": [["In", "2a", 0, 0, 0], ["Cr", "2d", 0, 0.5, 0.5], ["Cr", "4i", 0.1569, 0, 0.4787], ["Cr", "4i", 0.205, 0, 0.8325], ["S", "4i", 0.0744, 0, 0.6553], ["S", "4i", 0.2618, 0, 0.3453], ["S", "4i", 0.3294, 0, 0.013], ["S", "4i", 0.4147, 0, 0.6758]], "relaxed_in": "r²SCAN", "starting_structure": "a guess, made by putting other elements into another crystal's structure, and relaxing or resizing it with learned potentials"}, "ground_state": {"method": "r²SCAN", "program": "dft", "energy_above_hull_meV_per_atom": 0, "magnetic_order": "antiferromagnetic"}, "notes_on_the_results": {"notes": ["The gap of these bands, 1.01 eV, is well under HSE06's, 1.77, but HSE06 can overstate the gaps of such compounds, so either may be the nearer.", "The magnetic cell is twice as large as the crystal's primitive cell. That folds the bands, so the next band can be the same one, brought from another wavevector.", "The remaining notes are on the crystal's structure and ground state.", "Against the structure on which the magnetic orders were first compared, the lowest one's relaxation strains the crystal by up to 1.5% and shifts atoms by up to 0.10 Å.", "Without a U, the gap in r²SCAN of a compound with moments on an open d shell can be several times too narrow."]}, "run_times": {"this_property": ["r²SCAN single point with band energies, 7 runs (28 atoms, 96 k-points, spin-polarised): from 16 s (bands at 1 k-point) to 2.8 min (bands at 259 k-points) on 16 vCPUs (AMD EPYC), summing to 9.5 min.", "BoltzTraP2, band interpolation and Boltzmann transport (28 atoms, 22 bands, 517 irreducible k-points): 21 s on 4 vCPUs (Intel Xeon).", "Together these used 2.6 vCPU-hours."]}}